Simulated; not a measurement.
{"material": "F-43m ZnTe(110) on Fd-3m La₂Zr₂O₇(110)", "family": "junctions of semiconductors and insulators", "design": {"substrate": "La2Zr2O7", "film": "ZnTe", "fit": 1}, "method": "One abrupt interface between two stoichiometric slabs in vacuum, at 0 K, with the film strained to the substrate. Indices are on the axes of each space group's standard setting. Each crystal was relaxed beforehand in r²SCAN+rVV10 in VASP. The learned potential PET-MAD ranked its faces and endings, and with D3 chose the arrangement, and but for magnetic metals and some other magnets set the film's thinning and inner displacements and each slab's far face, which DFT holds as they are. r²SCAN+rVV10 in our DFT code (PAW, 480 eV, dipole correction) relaxed up to 6 Å on each side of the interface, and the same atoms of each slab alone, for up to three pairs of endings. The values are those of the pair with the highest work of separation less the cost of its two cuts, which is the potential's less what the bare slabs gain in DFT. Band edges are those of the unstrained bulk crystals in HSE06, plus any spin–orbit shift from r²SCAN in VASP, lined up by the atoms' potentials in each slab's middle, and followed to the interface along any field there.", "check_against_measurements": {"summary": "The valence offsets were compared with published measurements on 103 pairs, whatever face was measured, and the conduction offsets on 40, many of them derived from measured gaps. They were 0.91 and 0.93 eV off (root mean square). Half of the valence offsets were within 0.38 eV, but 19 missed by over 1 eV, and the worst by 3.9 eV. Sorted afterwards, those with a face that is said to be made neutral by a partly filled plane, or with a warning of a field, did no better than predicting no change, and those with a gap of over 6 eV were about 1.2 eV off. The work and the dipole are unchecked. About a fifth of the library was added after this comparison: most of its magnets, ordered alloys and semimetals, every crystal of over 24 atoms, and those with Pr, Nd or a noble gas.", "properties": {"valence offset": {"bar": "missed, with a mean error in a change of 0.92 eV, against a bar of 0.35 and 1.76 for predicting no change", "least_change_taken_as_resolved": "0.95 eV"}, "conduction offset": {"bar": "missed, with a mean error in a change of 0.70 eV, against a bar of 0.35 and 1.42 for predicting no change", "least_change_taken_as_resolved": "0.95 eV"}}}, "known_limit": "Our DFT code often warns that a k-mesh, which is shifted off Γ, lacks the crystal's symmetry. For 107 bulk crystals with that warning, the HSE06 gaps were within 0.1 eV of VASP's. Its effect on the slabs is untested.", "warnings": ["Nothing tests how far the two crystals would react in time, or whether this interface could be grown. Other faces, endings or oxygen contents can give very different values."], "caution": "Some of these results are doubtful; see the notes after them.", "substrate": {"formula": "La2Zr2O7", "space_group": "Fd-3m", "lattice_lengths_A": [10.784, 10.784, 10.784], "face": "(110)", "cells_in_the_ending": 1, "outer_planes_before_relaxing": "O₂, LaZr at 0.3 Å, O₂ at 0.7 Å, La₂Zr₂O₆ at 2.2 Å (the cut goes through a plane of O₄, and leaves it partly filled, with O₂)", "on_the_relaxed_bare_face": "each element's outermost atom lies at a depth of 0.0 Å for O, 0.2 Å for La and 0.3 Å for Zr", "hse06_gap_eV": 5.55, "r2scan_rvv10_gap_without_spin_orbit_coupling_eV": 4.49, "spin_orbit_coupling_included": true, "bare_ionisation_energy_eV": 6.64, "bare_electron_affinity_eV": 1.1}, "film": {"formula": "ZnTe", "space_group": "F-43m", "lattice_lengths_A": [6.085, 6.085, 6.085], "face": "(110)", "cells_in_the_ending": 1, "outer_planes_before_relaxing": "ZnTe, ZnTe at 2.2 Å", "on_the_relaxed_bare_face": "each element's outermost atom lies at a depth of 0.0 Å for Te and 0.7 Å for Zn", "note": "The lattice lengths are the unstrained crystal's, and the bare levels the strained film's.", "hse06_gap_eV": 2.03, "r2scan_rvv10_gap_without_spin_orbit_coupling_eV": 1.83, "spin_orbit_coupling_included": true, "bare_ionisation_energy_eV": 5.38, "bare_electron_affinity_eV": 3.34}, "fit": "3 cells of ZnTe(110) on 1 of La₂Zr₂O₇(110), with [1-1-2] along [1-10], in 82.2 Å² and 164 atoms; the film is strained by +2.3% and +2.3% in the plane and −1.4% along its normal", "values": {"valence_offset_eV": 2.58, "conduction_offset_eV": -0.93, "work_of_separation_J_per_m2": 0.47, "shortest_distance_across_A": 1.92, "interface_dipole_eV": 1.32, "alignment": "straddling (type I), with the lower conduction edge in ZnTe and the higher valence edge in ZnTe"}, "standard_errors": {}, "definitions": {"valence_offset_eV": "The film's valence edge less the substrate's.", "conduction_offset_eV": "The film's conduction edge less the substrate's.", "work_of_separation_J_per_m2": "The energy to part the interface into two relaxed slabs, with the film still strained.", "shortest_distance_across_A": "The shortest distance between an atom of the substrate and one of the film.", "interface_dipole_eV": "How far joining raises the film's levels against the substrate's, from where a common vacuum level puts them."}, "search": ["the learned potential PET-MAD, with D3's dispersion, relaxed 32 placings, and has a work of separation of 0.48 J/m² for this one", "La₂Zr₂O₇ ends, before relaxing and in one cell of its face, in O₂, LaZr at 0.3 Å, O₂ at 0.7 Å, La₂Zr₂O₆ at 2.2 Å (the cut goes through a plane of O₄, and leaves it partly filled, with O₂)", "ZnTe ends, before relaxing and in one cell of its face, in ZnTe, ZnTe at 2.2 Å"], "other_endings": [], "bonding": "shortest distance across 1.92 Å (Zn–O, the film's atom first); contacts within 1.17 times their covalent radii and 0.7 Å of both atoms' shortest: Zn–O 2.4 per nm² at 1.92–2.00 Å, Te–Zr 1.2 per nm² at 3.11 Å, Te–La 2.4 per nm² at 3.52–3.62 Å", "structure": {"cell_A": [[7.625, 0.0, 0.0], [0.0, 10.784, 0.0], [0.0, 0.0, 51.84]], "symbols": "O O La Zr O O La La Zr Zr O O O O O O O O O O La La Zr Zr O O O O La La Zr Zr O O O O O O O O O O La La Zr Zr O O O O La La Zr Zr O O O O O O O O O O La La Zr Zr O O O O La La Zr Zr O O O O O O O O O O La La Zr Zr O O O O La La Zr Zr O O O O O O O O La Zr O O Zn Te Zn Te Zn Te Zn Te Zn Te Zn Te Zn Te Zn Te Zn Te Zn Te Zn Te Zn Te Zn Te Zn Te Zn Te Zn Te Zn Te Zn Te Zn Te Zn Te Zn Te Zn Te Zn Te Zn Te Zn Te Zn Te Zn Te", "substrate_atoms": 110, "positions_from_the_learned_potential_A": [[5.93, 8.13, 6.81], [1.7, 8.14, 6.81], [3.81, 9.62, 7.04], [7.62, 9.26, 7.13], [1.49, 0.01, 7.36], [6.13, 0.01, 7.36], [1.93, 6.74, 8.81], [5.7, 6.74, 8.81], [1.81, 1.2, 8.98], [5.82, 1.2, 8.98], [3.81, 8.34, 8.85], [0.0, 5.55, 8.96], [0.0, 2.13, 8.9], [3.81, 0.68, 8.68], [0.0, 8.57, 8.97], [3.81, 5.23, 8.89], [1.6, 10.75, 10.5], [2.25, 2.71, 10.35], [5.37, 2.71, 10.35], [6.03, 10.75, 10.5], [7.62, 4.05, 10.65], [3.81, 9.31, 10.89], [7.62, 9.36, 10.88], [3.81, 4.12, 10.66], [6.03, 8.11, 11.14], [5.38, 5.39, 11.17], [2.24, 5.39, 11.16], [1.6, 8.11, 11.14], [5.72, 1.35, 12.7], [1.91, 1.35, 12.7], [5.72, 6.74, 12.7], [1.91, 6.74, 12.7], [0.0, 2.7, 12.7], [3.81, 0.0, 12.7], [3.81, 7.63, 12.7], [0.0, 5.85, 12.7], [3.81, 3.16, 12.7], [0.0, 10.32, 12.7], [5.39, 5.39, 14.28], [6.05, 8.09, 14.28], [1.58, 8.09, 14.28], [2.23, 5.39, 14.28], [3.81, 9.44, 14.6], [0.0, 4.04, 14.6], [3.81, 4.04, 14.6], [0.0, 9.44, 14.6], [2.23, 2.7, 14.93], [1.58, 0.0, 14.93], [6.05, 0.0, 14.93], [5.39, 2.7, 14.93], [1.91, 6.74, 16.51], [5.72, 6.74, 16.51], [1.91, 1.35, 16.51], [5.72, 1.35, 16.51], [3.81, 8.09, 16.51], [0.0, 5.39, 16.51], [0.0, 2.23, 16.51], [3.81, 0.46, 16.51], [0.0, 8.55, 16.51], [3.81, 4.93, 16.51], [1.58, 0.0, 18.09], [2.23, 2.7, 18.09], [5.39, 2.7, 18.09], [6.05, 0.0, 18.09], [0.0, 4.04, 18.42], [3.81, 9.44, 18.42], [0.0, 9.44, 18.42], [3.81, 4.04, 18.42], [6.05, 8.09, 18.74], [5.39, 5.39, 18.74], [2.23, 5.39, 18.74], [1.58, 8.09, 18.74], [5.72, 1.35, 20.32], [1.91, 1.35, 20.32], [5.72, 6.74, 20.32], [1.91, 6.74, 20.32], [0.0, 2.7, 20.32], [3.81, 0.0, 20.32], [3.81, 7.63, 20.32], [0.0, 5.85, 20.32], [3.81, 3.16, 20.32], [0.0, 10.32, 20.32], [5.4, 5.4, 21.87], [6.03, 8.1, 21.89], [1.58, 8.2, 21.76], [2.27, 5.42, 21.87], [3.8, 9.25, 22.14], [0.0, 4.1, 22.33], [3.82, 4.13, 22.35], [7.61, 9.38, 22.18], [2.21, 2.75, 22.71], [1.57, 10.78, 22.7], [5.93, 10.78, 22.42], [5.38, 2.71, 22.57], [2.02, 6.65, 24.44], [5.76, 6.69, 24.19], [1.76, 1.35, 24.12], [5.74, 1.21, 23.98], [3.89, 8.3, 24.23], [0.08, 5.5, 24.07], [7.54, 2.15, 24.2], [3.77, 0.97, 24.57], [0.1, 8.47, 24.02], [3.87, 5.15, 24.14], [1.46, 0.22, 25.92], [6.07, 10.42, 25.18], [3.72, 9.75, 26.05], [0.05, 9.24, 25.85], [6.53, 7.64, 26.28], [1.84, 8.36, 26.1], [3.38, 4.39, 44.33], [1.14, 3.28, 45.03], [7.58, 4.11, 42.83], [5.07, 3.19, 42.76], [1.21, 0.52, 40.63], [1.24, 3.2, 40.66], [7.58, 4.11, 38.53], [5.06, 3.19, 38.53], [3.76, 4.11, 36.41], [1.25, 3.19, 36.41], [7.58, 4.11, 34.29], [5.06, 3.19, 34.29], [3.76, 4.15, 32.21], [1.26, 3.17, 32.14], [0.02, 4.08, 29.97], [5.11, 3.16, 30.12], [3.38, 4.19, 28.52], [1.11, 3.43, 27.64], [5.92, 7.98, 44.33], [3.68, 6.88, 45.03], [2.5, 7.7, 42.83], [7.61, 6.78, 42.76], [3.76, 4.11, 40.63], [3.78, 6.79, 40.66], [2.49, 7.7, 38.53], [7.6, 6.78, 38.53], [6.31, 7.7, 36.41], [3.79, 6.78, 36.41], [2.49, 7.7, 34.29], [7.6, 6.78, 34.29], [6.29, 7.67, 32.19], [3.78, 6.82, 32.14], [2.5, 7.72, 29.97], [0.03, 6.74, 30.11], [6.21, 7.58, 28.17], [3.78, 6.66, 27.92], [0.84, 0.79, 44.33], [6.22, 10.47, 45.03], [5.04, 0.51, 42.83], [2.53, 10.38, 42.76], [6.3, 7.71, 40.63], [6.32, 10.39, 40.66], [5.04, 0.51, 38.53], [2.52, 10.38, 38.53], [1.22, 0.51, 36.41], [6.33, 10.38, 36.41], [5.04, 0.51, 34.29], [2.52, 10.38, 34.29], [1.24, 0.49, 32.13], [6.36, 10.34, 32.26], [4.91, 0.54, 30.32], [2.47, 10.42, 29.87], [1.02, 0.84, 27.8], [6.32, 10.37, 28.35]], "relaxed_positions_A": [[5.93, 8.13, 6.81], [1.7, 8.14, 6.81], [3.81, 9.62, 7.04], [7.62, 9.26, 7.13], [1.49, 0.01, 7.36], [6.13, 0.01, 7.36], [1.93, 6.74, 8.81], [5.7, 6.74, 8.81], [1.81, 1.2, 8.98], [5.82, 1.2, 8.98], [3.81, 8.34, 8.85], [0.0, 5.55, 8.96], [0.0, 2.13, 8.9], [3.81, 0.68, 8.68], [0.0, 8.57, 8.97], [3.81, 5.23, 8.89], [1.6, 10.75, 10.5], [2.25, 2.71, 10.35], [5.37, 2.71, 10.35], [6.03, 10.75, 10.5], [7.62, 4.05, 10.65], [3.81, 9.31, 10.89], [7.62, 9.36, 10.88], [3.81, 4.12, 10.66], [6.03, 8.11, 11.14], [5.38, 5.39, 11.17], [2.24, 5.39, 11.16], [1.6, 8.11, 11.14], [5.72, 1.35, 12.7], [1.91, 1.35, 12.7], [5.72, 6.74, 12.7], [1.91, 6.74, 12.7], [0.0, 2.7, 12.7], [3.81, 0.0, 12.7], [3.81, 7.63, 12.7], [0.0, 5.85, 12.7], [3.81, 3.16, 12.7], [0.0, 10.32, 12.7], [5.39, 5.39, 14.28], [6.05, 8.09, 14.28], [1.58, 8.09, 14.28], [2.23, 5.39, 14.28], [3.81, 9.44, 14.6], [0.0, 4.04, 14.6], [3.81, 4.04, 14.6], [0.0, 9.44, 14.6], [2.23, 2.7, 14.93], [1.58, 0.0, 14.93], [6.05, 0.0, 14.93], [5.39, 2.7, 14.93], [1.91, 6.74, 16.51], [5.72, 6.74, 16.51], [1.91, 1.35, 16.51], [5.72, 1.35, 16.51], [3.81, 8.09, 16.51], [0.0, 5.39, 16.51], [0.0, 2.23, 16.51], [3.81, 0.46, 16.51], [0.0, 8.55, 16.51], [3.81, 4.93, 16.51], [1.58, 0.0, 18.09], [2.23, 2.7, 18.09], [5.39, 2.7, 18.09], [6.05, 0.0, 18.09], [0.0, 4.04, 18.42], [3.81, 9.44, 18.42], [0.0, 9.44, 18.42], [3.81, 4.04, 18.42], [6.05, 8.09, 18.74], [5.39, 5.39, 18.74], [2.23, 5.39, 18.74], [1.58, 8.09, 18.74], [5.72, 1.35, 20.32], [1.91, 1.35, 20.32], [5.72, 6.74, 20.32], [1.91, 6.74, 20.32], [0.0, 2.7, 20.32], [3.81, 0.0, 20.32], [3.81, 7.63, 20.32], [0.0, 5.85, 20.32], [3.81, 3.16, 20.32], [0.0, 10.32, 20.32], [5.4, 5.39, 21.88], [6.04, 8.1, 21.88], [1.59, 8.16, 21.83], [2.27, 5.4, 21.87], [3.82, 9.27, 22.14], [-0.0, 4.08, 22.33], [3.83, 4.12, 22.35], [7.61, 9.38, 22.18], [2.21, 2.73, 22.7], [1.58, 10.77, 22.7], [5.94, 10.77, 22.44], [5.39, 2.7, 22.58], [2.0, 6.7, 24.28], [5.76, 6.68, 24.2], [1.77, 1.34, 24.12], [5.75, 1.22, 24.0], [3.92, 8.32, 24.22], [0.07, 5.51, 24.06], [7.55, 2.15, 24.21], [3.77, 0.95, 24.58], [0.04, 8.48, 24.03], [3.85, 5.15, 24.13], [1.45, 0.21, 25.96], [6.09, 10.45, 25.22], [3.73, 9.73, 26.05], [0.05, 9.23, 25.86], [6.47, 7.67, 26.32], [1.84, 8.34, 26.05], [3.34, 4.4, 44.4], [1.1, 3.29, 45.1], [7.54, 4.12, 42.9], [5.03, 3.2, 42.82], [1.18, 0.53, 40.7], [1.2, 3.21, 40.73], [7.54, 4.12, 38.6], [5.03, 3.2, 38.6], [3.73, 4.12, 36.48], [1.21, 3.2, 36.48], [7.54, 4.12, 34.36], [5.03, 3.2, 34.36], [3.73, 4.16, 32.26], [1.23, 3.18, 32.21], [0.0, 4.1, 30.04], [5.08, 3.17, 30.19], [3.37, 4.2, 28.59], [1.09, 3.43, 27.72], [5.89, 7.99, 44.4], [3.64, 6.89, 45.1], [2.46, 7.72, 42.9], [7.57, 6.8, 42.82], [3.72, 4.13, 40.7], [3.75, 6.8, 40.73], [2.46, 7.71, 38.6], [7.57, 6.8, 38.6], [6.27, 7.71, 36.48], [3.76, 6.8, 36.48], [2.46, 7.71, 34.36], [7.57, 6.8, 34.36], [6.26, 7.68, 32.24], [3.74, 6.84, 32.22], [2.48, 7.74, 30.04], [-0.0, 6.75, 30.16], [6.15, 7.6, 28.21], [3.73, 6.68, 28.0], [0.8, 0.8, 44.4], [6.18, 10.48, 45.1], [5.0, 0.53, 42.9], [2.49, 10.39, 42.82], [6.26, 7.72, 40.7], [6.29, 10.4, 40.73], [5.0, 0.52, 38.6], [2.48, 10.39, 38.6], [1.19, 0.52, 36.48], [6.3, 10.39, 36.48], [5.0, 0.52, 34.36], [2.48, 10.39, 34.36], [1.21, 0.5, 32.18], [6.32, 10.35, 32.34], [4.88, 0.53, 30.38], [2.43, 10.44, 29.92], [0.98, 0.84, 27.8], [6.28, 10.38, 28.39]], "largest_force_eV_per_A": 0.071}, "notes_on_the_results": {"warnings": ["La₂Zr₂O₇'s bare levels, and so the dipole, are those of its partly filled plane, and may be far from a real surface's. So may the line-up, where the crystals hardly bond."]}, "run_times": ["structure search with the learned potential PET-MAD and D3 (164 atoms): 570 s on 16 vCPUs (AMD EPYC).", "r²SCAN+rVV10 potentials and edges of a bulk crystal in our DFT code, 2 runs (2 to 22 atoms): 4 to 9 s each on 16 vCPUs (AMD EPYC).", "HSE06 band edges of a bulk crystal in our DFT code (22 atoms): 13 s on 60 vCPUs (AMD EPYC).", "HSE06 band edges of a bulk crystal in our DFT code (2 atoms): 26 s on 16 vCPUs (Intel Xeon).", "r²SCAN+rVV10 relaxation of a slab in our DFT code, 3 runs (54 to 164 atoms): 46 to 835 s each on 16 vCPUs (AMD EPYC).", "r²SCAN+rVV10 single point of a slab in our DFT code, 3 runs (54 to 164 atoms): 59 to 307 s each on 16 vCPUs (AMD EPYC)."]}